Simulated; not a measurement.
{"series": "Single impacts of Kr on bare Si(100), with buckled dimers (p(2×2)), along the normal, aimed at a point 0.1 Å from the highest Si atom", "what_changes": "the impact's energy", "about": "These values are gathered from the members' own records, and the series may have further members that aren't given here. A pair of members is compared in the methods that have both. The methods disagree on it if two put it in opposite orders, each by more than any stated margin, and it's otherwise too close to tell if one is within that margin. Signs are counted likewise. A percentage is null where the mean size is within the margin. Agreement between methods doesn't show that they're right.", "quantities": [{"quantity": "the share of its energy that the projectile takes away, in %", "methods_and_checks": ["Each value is from one trajectory of a neutral atom into a slab at rest, by Born–Oppenheimer dynamics in VASP in the functional that is named. It hasn't been checked against measurements. The periodic cells are small, which can change what leaves and the damage. Such cells were tested against much larger ones with Ar, on a learned potential. Where either cell lost an atom off its top, both lost as many in about 70%. The counts of broken bonds differed by 28% of their mean. Bonds are judged by distance."], "members": [{"member": "25 eV", "note": "In r²SCAN: The Kr is reflected, and keeps 2.33 eV (9.3% of its energy). Nothing else leaves within 610 fs. Once relaxed, atoms of the slab that have moved by over 1 Å: 2 Si (the deepest began 4.3 Å beneath the host's top). The furthest move is 1.60 Å. Bonds between its remaining atoms that are broken: 3 Si–Si. New ones: 9 Si–Si (2.34 to 2.62 Å). Its own record lists a doubt.", "r²SCAN": 9.3}, {"member": "50 eV", "note": "In r²SCAN: The Kr is still trapped at the end, and once relaxed lies 3.9 Å beneath the host's top, 2.75 Å from the nearest Si. Nothing leaves within 539 fs. Once relaxed, atoms of the slab that have moved by over 1 Å: 7 Si (the deepest began 5.5 Å beneath the host's top), of which 1 took a like atom's place. The furthest move is 6.28 Å. Bonds between its remaining atoms that are broken: 11 Si–Si. New ones: 20 Si–Si (2.34 to 2.77 Å). Its own record lists a doubt.", "r²SCAN": 0.0}]}, {"quantity": "the projectile's greatest depth beneath the host's highest atom, in Å", "methods_and_checks": ["Each value is from one trajectory of a neutral atom into a slab at rest, by Born–Oppenheimer dynamics in VASP in the functional that is named. It hasn't been checked against measurements."], "members": [{"member": "25 eV", "note": "Its own record lists a doubt.", "r²SCAN": 1.55}, {"member": "50 eV", "note": "Its own record lists a doubt.", "r²SCAN": 4.4}]}, {"quantity": "the greatest kinetic energy of any of the slab's atoms, in eV", "methods_and_checks": ["Each value is from one trajectory of a neutral atom into a slab at rest, by Born–Oppenheimer dynamics in VASP in the functional that is named. It hasn't been checked against measurements."], "members": [{"member": "25 eV", "note": "Its own record lists a doubt.", "r²SCAN": 13.22}, {"member": "50 eV", "note": "Its own record lists a doubt.", "r²SCAN": 30.85}]}, {"quantity": "the potential energy at the step with the greatest force on the projectile, in eV", "methods_and_checks": ["Single points in VASP on structures from one r²SCAN trajectory for each member, counted from the slab at rest and the projectile far away. All the methods share those structures, and what an impact leaves is partly chance, so their agreement doesn't make a jump between members a trend. No such energy has been checked against a measurement."], "members": [{"member": "25 eV", "note": "Its own record lists a doubt.", "r²SCAN": 5.96, "r²SCAN+rVV10": 5.8, "PBEsol": 5.46, "RPBE": 6.43}, {"member": "50 eV", "note": "Its own record lists a doubt.", "r²SCAN": 11.97, "r²SCAN+rVV10": 11.82, "PBEsol": 11.39, "RPBE": 12.52}], "agreement": {"margin": 0.2, "all methods": {"on_each_member's_sign": {"agree": 2, "disagree": 0}, "on_each_pair's_order": {"agree": 1, "disagree": 0}}, "r²SCAN+rVV10 against r²SCAN": {"on_each_member's_sign": {"agree": 2, "disagree": 0}, "on_each_pair's_order": {"agree": 1, "disagree": 0}, "mean_difference": -0.155, "mean_absolute_difference_as_percent_of_the_mean_size": 1.7, "mean_absolute_difference_in_changes_between_members_as_percent_of_their_mean_size": 0.2}, "PBEsol against r²SCAN": {"on_each_member's_sign": {"agree": 2, "disagree": 0}, "on_each_pair's_order": {"agree": 1, "disagree": 0}, "mean_difference": -0.54, "mean_absolute_difference_as_percent_of_the_mean_size": 6.0, "mean_absolute_difference_in_changes_between_members_as_percent_of_their_mean_size": 1.3}, "RPBE against r²SCAN": {"on_each_member's_sign": {"agree": 2, "disagree": 0}, "on_each_pair's_order": {"agree": 1, "disagree": 0}, "mean_difference": 0.51, "mean_absolute_difference_as_percent_of_the_mean_size": 5.7, "mean_absolute_difference_in_changes_between_members_as_percent_of_their_mean_size": 1.3}}}, {"quantity": "the lasting energy of the relaxed slab and of all that left it, in eV", "methods_and_checks": ["Single points in VASP on structures from one r²SCAN trajectory for each member, counted from the slab at rest and the projectile far away. All the methods share those structures, and what an impact leaves is partly chance, so their agreement doesn't make a jump between members a trend. No such energy has been checked against a measurement. The periodic cells are small, which can change what leaves and the damage. Such cells were tested against much larger ones with Ar, on a learned potential. Where either cell lost an atom off its top, both lost as many in about 70%. The counts of broken bonds differed by 28% of their mean. Bonds are judged by distance."], "members": [{"member": "25 eV", "note": "One k-point couples the damage to its periodic images, so each method's value includes +1.13 eV, by which a shifted 2×2 mesh changes r²SCAN's on the same structures. Its own record lists a doubt.", "r²SCAN": 3.8, "r²SCAN+rVV10": 3.77, "PBEsol": 3.01, "RPBE": 3.79}, {"member": "50 eV", "note": "One k-point couples the damage to its periodic images, so each method's value includes +1.45 eV, by which a shifted 2×2 mesh changes r²SCAN's on the same structures. Its own record lists a doubt.", "r²SCAN": 12.81, "r²SCAN+rVV10": 12.49, "PBEsol": 10.03, "RPBE": 11.91}], "agreement": {"margin": 0.3, "all methods": {"on_each_member's_sign": {"agree": 2, "disagree": 0}, "on_each_pair's_order": {"agree": 1, "disagree": 0}}, "r²SCAN+rVV10 against r²SCAN": {"on_each_member's_sign": {"agree": 2, "disagree": 0}, "on_each_pair's_order": {"agree": 1, "disagree": 0}, "mean_difference": -0.175, "mean_absolute_difference_as_percent_of_the_mean_size": 2.1, "mean_absolute_difference_in_changes_between_members_as_percent_of_their_mean_size": 3.2}, "PBEsol against r²SCAN": {"on_each_member's_sign": {"agree": 2, "disagree": 0}, "on_each_pair's_order": {"agree": 1, "disagree": 0}, "mean_difference": -1.79, "mean_absolute_difference_as_percent_of_the_mean_size": 21.5, "mean_absolute_difference_in_changes_between_members_as_percent_of_their_mean_size": 22.1}, "RPBE against r²SCAN": {"on_each_member's_sign": {"agree": 2, "disagree": 0}, "on_each_pair's_order": {"agree": 1, "disagree": 0}, "mean_difference": -0.455, "mean_absolute_difference_as_percent_of_the_mean_size": 5.5, "mean_absolute_difference_in_changes_between_members_as_percent_of_their_mean_size": 9.9}}}]}